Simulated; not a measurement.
{"formula": "In2S5", "space_group": "Cc", "property": "band gap", "method": {"name": "HSE06, without phonons or spin–orbit coupling, but for the values that name the coupling", "program": "dft", "known_error": "In our tests on 150 semiconductors to which it gave 1 to 4 eV, HSE06 missed the measured gap by 0.3 eV on average, and was up to about 1 eV too narrow in ionic ones."}, "caution": "The crystal's structure or ground state is in some doubt; see the notes after the results.", "structure": {"cell": {"a": 3.98, "b": 14.93, "c": 11.157, "beta": 94.26}, "sites": [["In", "4a", 0, 0.0127, 0], ["In", "4a", 0.0507, 0.3765, 0.7427], ["S", "4a", 0.0512, 0.0199, 0.2612], ["S", "4a", 0.1035, 0.3167, 0.1374], ["S", "4a", 0.3729, 0.3509, 0.9906], ["S", "4a", 0.4358, 0.2819, 0.2788], ["S", "4a", 0.4979, 0.1122, 1.0104]], "relaxed_in": "r²SCAN+rVV10", "starting_structure": "a guess, made by putting other elements into another crystal's structure, and relaxing or resizing it with learned potentials"}, "values": {"band_gap_eV": 1.94, "gap_type": "direct", "valence_top_at": "Γ", "conduction_bottom_at": "Γ", "least_direct_gap_eV": 1.94, "band_gap_with_spin_orbit_eV": 1.94}, "ground_state": {"method": "r²SCAN+rVV10", "program": "dft", "energy_above_hull_meV_per_atom": 73, "band_gap_eV": 1.42, "magnetic_order": "none"}, "notes_on_the_results": {"notes": ["Spin–orbit coupling doesn't change the gap in r²SCAN on this structure, and so is taken not to change HSE06's.", "The remaining notes are on the crystal's structure and ground state.", "The crystal's strongest bonds, judged by their lengths, formed layers before its relaxation, and now form a three-dimensional network.", "Learned potentials relaxed some other structures of this formula and put them higher, and DFT didn't calculate them, so one may still be lower."]}, "run_times": {"this_property": ["HSE06 single point with band energies (14 atoms, 60 k-points, bands at 2 k-points): 38 s on 32 vCPUs (AMD EPYC).", "r²SCAN single point (14 atoms, 40 k-points): 10 s on 4 vCPUs (AMD EPYC).", "r²SCAN single point (14 atoms, 135 k-points): 10 s on 16 vCPUs (AMD EPYC).", "r²SCAN single point with band energies (14 atoms, 40 k-points, bands at 83 k-points): 33 s on 16 vCPUs (Intel Xeon).", "r²SCAN single point with band energies, 2 runs (14 atoms, 40 k-points): 17 s (bands at 21 k-points) and 19 s (bands at 30 k-points) on 4 vCPUs (AMD EPYC).", "r²SCAN+SOC single point with band energies (14 atoms, 40 k-points, with a search for the band edges over many further k-points): 46 s on 16 vCPUs (AMD EPYC).", "Together these used 47 vCPU-minutes.", "Of these, the runs added for a study of the band edges with spin–orbit coupling (methods run: r²SCAN, r²SCAN+SOC) used 27 vCPU-minutes.", "A calculation may also rest on runs that weren't added for it."]}}